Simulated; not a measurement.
{"material": "P2₁/m TaSe₃(10-1) on P4₂/mbc PdSe(100)", "family": "metals on semiconductors and insulators", "design": {"substrate": "PdSe", "film": "TaSe3", "fit": 1}, "method": "One abrupt interface between two stoichiometric slabs in vacuum, at 0 K, with the film strained to the substrate. Indices are on the axes of each space group's standard setting. Each crystal was relaxed beforehand in r²SCAN+rVV10 in VASP. The learned potential PET-MAD ranked its faces and endings, and with D3 chose the arrangement, and but for magnetic metals and some other magnets set the film's thinning and inner displacements and each slab's far face, which DFT holds as they are. r²SCAN+rVV10 in our DFT code (PAW, 480 eV, dipole correction) relaxed up to 6 Å on each side of the interface, and the same atoms of each slab alone, for up to three pairs of endings. The values are those of the pair with the highest work of separation less the cost of its two cuts, which is the potential's less what the bare slabs gain in DFT. Band edges are those of the unstrained bulk crystals in HSE06, plus any spin–orbit shift from r²SCAN in VASP, lined up by the atoms' potentials in each slab's middle, and followed to the interface along any field there.", "check_against_measurements": {"summary": "The barriers were compared with published measurements on 249 pairs, whatever face was measured and with a pair's two barriers related by its measured gap, and were 0.45 eV off for electrons and 0.53 for holes (root mean square), with the largest misses on wide gaps. Their differences between two substrates under one metal beat predicting none, though for electrons only narrowly without the gaps of over 5 eV, but those between two metals on one substrate didn't: they were 0.44 eV off against 0.38, though 70% of those measured at 0.2 eV or more had the right sign. The works were compared with those of 62 pairs, mostly from liquid drops on ceramics or glass and then raised by 28% (the median by which the solid metals' calculated surface energies exceed their liquids' measured surface tensions), and were 0.76 J/m² too high on average, most of all on nitrides, SiC and diamond, and their differences were worse than predicting none (1.04 against 0.54 J/m²). The dipole is unchecked. Where two metals' barriers were calculated to differ by 0.65 eV or more, the measured difference was typically a third of that, so a ranking of metals is the calculation's, and may not hold in real contacts. The 25 electron barriers that were calculated at 0.6 eV or less, with 1.5 eV or more for holes, were 0.5 eV too low on average. About a fifth of the library was added after this comparison: most of its magnets, ordered alloys and semimetals, every crystal of over 24 atoms, and those with Pr, Nd or a noble gas. Eleven electron barriers with those metals, seven of them Cr's, were then 0.77 eV off, or 0.43 without Cr on BN, which was 2.2 eV too low. Three more were stopped unfinished.", "properties": {"electron barrier": {"bar": "missed, with an error in a change of substrate of 0.63 eV, against a bar of 0.40 and 1.31 for predicting no change", "least_change_taken_as_resolved": "0.65 eV"}, "hole barrier": {"bar": "missed, with an error in a change of substrate of 0.80 eV, against a bar of 0.40 and 1.71 for predicting no change", "least_change_taken_as_resolved": "0.8 eV"}}, "failed": {"a barrier's change between two metals on one substrate": "an error of 0.44 eV, against a bar of 0.40 and 0.38 for predicting no change", "work of separation": "an error in a change of 1.04 J/m², against a bar of 0.45 and 0.54 for predicting no change"}}, "known_limit": "Against measurements of liquid metals on crystals with a gap, this method's works of separation did worse than predicting no change. They are those of ideal, clean faces, and can be many times the measured ones, above all on diamond, SiC and nitrides.", "warnings": ["Only those faces of PdSe that have small cells were tried, so it may have one of lower energy.", "Nothing tests how far the two crystals would react in time, or whether this interface could be grown. Other faces, endings or oxygen contents can give very different values."], "caution": "Some of these results are doubtful; see the notes after them.", "substrate": {"formula": "PdSe", "space_group": "P4_2/mbc", "lattice_lengths_A": [11.649, 11.649, 7.026], "face": "(100)", "cells_in_the_ending": 1, "outer_planes_before_relaxing": "Pd, Se₂ at 0.6 Å, Pd₂ at 1.1 Å, Pd₂Se₄ at 1.5 Å", "on_the_relaxed_bare_face": "each element's outermost atom lies at a depth of 0.0 Å for Se and 0.1 Å for Pd", "hse06_gap_eV": 0.91, "r2scan_rvv10_gap_without_spin_orbit_coupling_eV": 0.36, "spin_orbit_coupling_included": true, "bare_ionisation_energy_eV": 5.94, "bare_electron_affinity_eV": 5.04}, "film": {"formula": "TaSe3", "space_group": "P2_1/m", "lattice_lengths_A": [9.876, 3.516, 10.539], "face": "(10-1)", "cells_in_the_ending": 1, "outer_planes_before_relaxing": "Se, Se at 0.4 Å, Se at 1.1 Å, Ta at 1.7 Å", "on_the_relaxed_bare_face": "each element's outermost atom lies at a depth of 0.0 Å for Se and 1.6 Å for Ta", "note": "The lattice lengths are the unstrained crystal's, and the bare levels the strained film's.", "bare_work_function_eV": 5.21}, "fit": "2 cells of TaSe₃(10-1) on 1 of PdSe(100), with [010] along [001], in 81.8 Å² and 160 atoms; the film is strained by −0.1% and −4.6% in the plane and +2.0% along its normal", "values": {"electron_barrier_eV": 0.37, "hole_barrier_eV": 0.54, "work_of_separation_J_per_m2": 0.6, "shortest_distance_across_A": 2.57, "interface_dipole_eV": -0.2}, "standard_errors": {}, "definitions": {"electron_barrier_eV": "The substrate's conduction edge less the Fermi level.", "hole_barrier_eV": "The Fermi level less the substrate's valence edge.", "work_of_separation_J_per_m2": "The energy to part the interface into two relaxed slabs, with the film still strained.", "shortest_distance_across_A": "The shortest distance between an atom of the substrate and one of the film.", "interface_dipole_eV": "How far joining raises the film's levels against the substrate's, from where a common vacuum level puts them."}, "search": ["the learned potential PET-MAD, with D3's dispersion, relaxed 32 placings of 2 pairs of endings, and has a work of separation of 0.62 J/m² for this one", "PdSe ends, before relaxing and in one cell of its face, in Pd, Se₂ at 0.6 Å, Pd₂ at 1.1 Å, Pd₂Se₄ at 1.5 Å", "TaSe₃ ends, before relaxing and in one cell of its face, in Se, Se at 0.4 Å, Se at 1.1 Å, Ta at 1.7 Å"], "other_endings": ["in the same DFT with PdSe ending in Pd, Pd₂Se₄ at 0.7 Å, Pd₂ at 1.1 Å, Se₂ at 1.5 Å, which ranks 0.06 J/m² behind: electron barrier 0.39 eV, hole barrier 0.51 eV, dipole −0.40 eV and work of separation 0.47 J/m², with a bare ionisation energy of 6.12 eV for PdSe and Se–Pd nearest across (its joined cell's furthest atom, of Pd, moved 1.05 Å)"], "bonding": "shortest distance across 2.57 Å (Se–Pd, the film's atom first); contacts within 1.17 times their covalent radii and 0.7 Å of both atoms' shortest: Se–Pd 2.4 per nm² at 2.57 Å", "structure": {"cell_A": [[7.026, 0.0, 0.0], [0.0, 11.649, 0.0], [0.0, 0.0, 51.84]], "symbols": "Pd Se Se Pd Pd Pd Pd Se Se Se Se Pd Pd Se Se Se Se Pd Pd Pd Pd Se Se Pd Pd Se Se Pd Pd Pd Pd Se Se Se Se Pd Pd Se Se Se Se Pd Pd Pd Pd Se Se Pd Pd Se Se Pd Pd Pd Pd Se Se Se Se Pd Pd Se Se Se Se Pd Pd Pd Pd Se Se Pd Pd Se Se Pd Pd Pd Pd Se Se Se Se Pd Pd Se Se Se Se Pd Pd Pd Pd Se Se Pd Se Se Se Ta Se Se Ta Se Se Ta Se Se Ta Se Se Se Se Se Se Ta Se Se Ta Se Se Ta Se Se Ta Se Se Se Se Se Se Ta Se Se Ta Se Se Ta Se Se Ta Se Se Se Se Se Se Ta Se Se Ta Se Se Ta Se Se Ta Se Se Se", "substrate_atoms": 96, "positions_from_the_learned_potential_A": [[0.0, 9.28, 6.83], [1.78, 7.22, 6.59], [5.25, 7.22, 6.59], [3.51, 8.94, 7.12], [3.52, 5.54, 7.44], [2.09, 1.53, 7.53], [4.93, 1.53, 7.53], [5.34, 3.9, 7.38], [1.68, 3.9, 7.38], [5.19, 10.66, 7.52], [1.84, 10.66, 7.52], [0.0, 7.15, 8.35], [7.03, 4.35, 9.14], [1.78, 1.14, 9.89], [5.25, 1.14, 9.89], [1.63, 7.89, 10.03], [5.39, 7.89, 10.03], [5.14, 10.36, 9.99], [1.88, 10.36, 9.99], [3.51, 6.34, 10.25], [3.51, 2.72, 10.36], [5.13, 4.54, 10.76], [1.9, 4.54, 10.76], [0.0, 1.66, 11.4], [0.0, 7.48, 11.83], [5.09, 10.37, 12.46], [1.93, 10.37, 12.46], [3.51, 8.52, 12.86], [3.51, 0.53, 13.01], [1.76, 4.51, 13.21], [5.27, 4.51, 13.21], [1.58, 2.06, 13.24], [5.44, 2.06, 13.24], [5.27, 6.95, 13.4], [1.76, 6.95, 13.4], [0.0, 10.14, 14.0], [0.0, 1.51, 15.05], [1.76, 4.7, 15.65], [5.27, 4.7, 15.65], [5.44, 9.59, 15.81], [1.58, 9.59, 15.81], [5.27, 7.14, 15.84], [1.76, 7.14, 15.84], [3.51, 11.12, 16.04], [3.51, 3.13, 16.18], [1.93, 1.28, 16.59], [5.09, 1.28, 16.59], [0.0, 4.16, 17.22], [0.0, 9.99, 17.65], [1.93, 7.1, 18.29], [5.09, 7.1, 18.29], [3.51, 8.95, 18.69], [3.51, 5.3, 18.84], [1.76, 1.31, 19.03], [5.27, 1.31, 19.03], [5.44, 3.76, 19.07], [1.58, 3.76, 19.07], [5.27, 10.52, 19.22], [1.76, 10.52, 19.22], [0.0, 7.34, 19.82], [0.0, 4.31, 20.87], [1.76, 1.12, 21.47], [5.27, 1.12, 21.47], [1.58, 7.89, 21.63], [5.44, 7.89, 21.63], [5.27, 10.33, 21.66], [1.76, 10.33, 21.66], [3.51, 6.35, 21.86], [3.51, 2.7, 22.01], [5.09, 4.54, 22.41], [1.93, 4.54, 22.41], [0.0, 1.66, 23.05], [0.01, 7.48, 23.48], [5.08, 10.37, 24.09], [1.9, 10.36, 24.1], [3.5, 8.54, 24.53], [3.49, 0.53, 24.59], [1.82, 4.54, 24.88], [5.18, 4.55, 24.87], [1.62, 2.09, 24.83], [5.37, 2.09, 24.81], [5.27, 6.98, 25.06], [1.76, 6.97, 25.06], [6.98, 10.19, 25.64], [6.99, 1.36, 26.49], [1.68, 4.75, 27.33], [5.18, 4.77, 27.32], [5.36, 9.71, 27.43], [1.56, 9.71, 27.41], [5.02, 7.29, 27.47], [1.46, 7.27, 27.46], [3.46, 11.27, 27.38], [3.46, 3.14, 27.79], [1.78, 1.36, 28.2], [5.17, 1.36, 28.18], [6.95, 3.38, 28.19], [2.46, 5.47, 45.25], [2.46, 2.89, 44.85], [2.46, 0.46, 44.15], [0.71, 4.43, 43.61], [0.7, 7.04, 43.12], [2.46, 9.53, 43.1], [0.7, 11.32, 42.35], [0.7, 2.32, 41.92], [2.46, 4.88, 41.64], [2.46, 7.54, 41.2], [0.71, 9.34, 40.43], [2.46, 0.16, 40.43], [2.46, 2.77, 39.95], [0.7, 6.74, 39.42], [0.71, 4.29, 38.71], [0.71, 1.79, 38.27], [2.46, 10.69, 36.96], [2.46, 8.18, 36.52], [2.46, 5.74, 35.81], [0.71, 9.7, 35.28], [0.7, 0.67, 34.83], [2.46, 3.15, 34.79], [0.71, 4.95, 34.01], [0.72, 7.6, 33.58], [2.45, 10.15, 33.33], [2.44, 1.15, 32.91], [0.7, 2.94, 32.08], [2.48, 5.44, 32.08], [2.48, 8.05, 31.62], [0.67, 0.36, 31.12], [0.7, 9.6, 30.46], [0.78, 6.98, 29.9], [5.98, 5.47, 45.25], [5.98, 2.89, 44.85], [5.97, 0.46, 44.15], [4.22, 4.43, 43.61], [4.21, 7.04, 43.12], [5.97, 9.53, 43.1], [4.22, 11.32, 42.35], [4.22, 2.32, 41.92], [5.97, 4.88, 41.64], [5.98, 7.54, 41.2], [4.22, 9.34, 40.43], [5.97, 0.16, 40.43], [5.98, 2.77, 39.95], [4.22, 6.74, 39.42], [4.22, 4.29, 38.71], [4.22, 1.79, 38.27], [5.98, 10.69, 36.96], [5.98, 8.18, 36.52], [5.97, 5.74, 35.81], [4.22, 9.7, 35.28], [4.21, 0.67, 34.83], [5.98, 3.15, 34.79], [4.23, 4.95, 34.01], [4.23, 7.6, 33.58], [5.97, 10.15, 33.33], [5.96, 1.15, 32.92], [4.21, 2.94, 32.1], [5.99, 5.44, 32.08], [5.99, 8.05, 31.62], [4.19, 0.37, 31.13], [4.21, 9.61, 30.45], [4.29, 7.0, 29.88]], "relaxed_positions_A": [[0.0, 9.28, 6.83], [1.78, 7.22, 6.59], [5.25, 7.22, 6.59], [3.51, 8.94, 7.12], [3.52, 5.54, 7.44], [2.09, 1.53, 7.53], [4.93, 1.53, 7.53], [5.34, 3.9, 7.38], [1.68, 3.9, 7.38], [5.19, 10.66, 7.52], [1.84, 10.66, 7.52], [0.0, 7.15, 8.35], [7.03, 4.35, 9.14], [1.78, 1.14, 9.89], [5.25, 1.14, 9.89], [1.63, 7.89, 10.03], [5.39, 7.89, 10.03], [5.14, 10.36, 9.99], [1.88, 10.36, 9.99], [3.51, 6.34, 10.25], [3.51, 2.72, 10.36], [5.13, 4.54, 10.76], [1.9, 4.54, 10.76], [0.0, 1.66, 11.4], [0.0, 7.48, 11.83], [5.09, 10.37, 12.46], [1.93, 10.37, 12.46], [3.51, 8.52, 12.86], [3.51, 0.53, 13.01], [1.76, 4.51, 13.21], [5.27, 4.51, 13.21], [1.58, 2.06, 13.24], [5.44, 2.06, 13.24], [5.27, 6.95, 13.4], [1.76, 6.95, 13.4], [0.0, 10.14, 14.0], [0.0, 1.51, 15.05], [1.76, 4.7, 15.65], [5.27, 4.7, 15.65], [5.44, 9.59, 15.81], [1.58, 9.59, 15.81], [5.27, 7.14, 15.84], [1.76, 7.14, 15.84], [3.51, 11.12, 16.04], [3.51, 3.13, 16.18], [1.93, 1.28, 16.59], [5.09, 1.28, 16.59], [0.0, 4.16, 17.22], [0.0, 9.99, 17.65], [1.93, 7.1, 18.29], [5.09, 7.1, 18.29], [3.51, 8.95, 18.69], [3.51, 5.3, 18.84], [1.76, 1.31, 19.03], [5.27, 1.31, 19.03], [5.44, 3.76, 19.07], [1.58, 3.76, 19.07], [5.27, 10.52, 19.22], [1.76, 10.52, 19.22], [0.0, 7.34, 19.82], [0.0, 4.31, 20.87], [1.76, 1.12, 21.47], [5.27, 1.12, 21.47], [1.58, 7.89, 21.63], [5.44, 7.89, 21.63], [5.27, 10.33, 21.66], [1.76, 10.33, 21.66], [3.51, 6.35, 21.86], [3.51, 2.7, 22.01], [5.09, 4.54, 22.41], [1.93, 4.54, 22.41], [0.0, 1.66, 23.05], [0.0, 7.5, 23.5], [5.07, 10.38, 24.09], [1.91, 10.38, 24.1], [3.5, 8.55, 24.54], [3.5, 0.55, 24.58], [1.78, 4.53, 24.89], [5.21, 4.54, 24.88], [1.61, 2.09, 24.84], [5.39, 2.09, 24.83], [5.26, 6.98, 25.06], [1.77, 6.97, 25.06], [6.98, 10.17, 25.65], [7.0, 1.4, 26.52], [1.69, 4.74, 27.35], [5.2, 4.76, 27.35], [5.35, 9.68, 27.43], [1.56, 9.69, 27.4], [5.04, 7.27, 27.47], [1.5, 7.25, 27.47], [3.46, 11.24, 27.44], [3.47, 3.13, 27.87], [1.79, 1.34, 28.23], [5.17, 1.33, 28.2], [6.96, 3.42, 28.29], [2.47, 5.44, 45.26], [2.48, 2.85, 44.86], [2.47, 0.43, 44.16], [0.72, 4.4, 43.62], [0.71, 7.01, 43.13], [2.47, 9.49, 43.11], [0.71, 11.29, 42.35], [0.71, 2.29, 41.92], [2.47, 4.85, 41.65], [2.47, 7.5, 41.21], [0.72, 9.3, 40.44], [2.47, 0.13, 40.43], [2.47, 2.74, 39.96], [0.71, 6.7, 39.42], [0.72, 4.26, 38.72], [0.72, 1.76, 38.28], [2.47, 10.65, 36.96], [2.47, 8.15, 36.53], [2.47, 5.71, 35.82], [0.72, 9.67, 35.29], [0.71, 0.63, 34.85], [2.47, 3.12, 34.78], [0.72, 4.91, 34.01], [0.73, 7.56, 33.58], [2.46, 10.12, 33.34], [2.45, 1.13, 32.93], [0.71, 2.9, 32.1], [2.49, 5.4, 32.08], [2.47, 8.03, 31.61], [0.68, 0.34, 31.14], [0.72, 9.59, 30.44], [0.79, 6.92, 29.92], [5.99, 5.44, 45.26], [5.99, 2.85, 44.86], [5.98, 0.43, 44.16], [4.23, 4.4, 43.62], [4.22, 7.01, 43.13], [5.98, 9.49, 43.11], [4.23, 11.29, 42.35], [4.23, 2.29, 41.92], [5.99, 4.85, 41.65], [5.99, 7.5, 41.21], [4.23, 9.3, 40.44], [5.98, 0.13, 40.43], [5.99, 2.74, 39.96], [4.23, 6.7, 39.42], [4.23, 4.26, 38.72], [4.23, 1.76, 38.28], [5.99, 10.65, 36.96], [5.99, 8.15, 36.53], [5.98, 5.71, 35.82], [4.23, 9.67, 35.29], [4.22, 0.63, 34.85], [5.99, 3.12, 34.78], [4.23, 4.91, 34.01], [4.24, 7.57, 33.56], [5.98, 10.12, 33.33], [5.96, 1.13, 32.94], [4.22, 2.91, 32.11], [6.0, 5.4, 32.08], [6.01, 8.03, 31.6], [4.2, 0.34, 31.15], [4.23, 9.58, 30.46], [4.3, 6.94, 29.91]], "largest_force_eV_per_A": 0.014}, "notes_on_the_results": {"warnings": ["Alone, the slab of PdSe has states deep in its gap, as a face that isn't fully reconstructed does. Its bare levels, the dipole and the work may therefore be far from a real surface's, and so may the line-up where the crystals hardly bond."]}, "run_times": ["structure search with the learned potential PET-MAD and D3 (160 atoms): 524 s on 16 vCPUs (AMD EPYC).", "r²SCAN+rVV10 potentials and edges of a bulk crystal in our DFT code (48 atoms): 15 s on 16 vCPUs (AMD EPYC).", "HSE06 band edges of a bulk crystal in our DFT code (48 atoms): 32 s on 60 vCPUs (AMD EPYC).", "r²SCAN+rVV10 relaxation of a slab in our DFT code, 5 runs (64 to 160 atoms): 76 to 771 s each on 16 vCPUs (AMD EPYC, Intel Xeon).", "r²SCAN+rVV10 single point of a slab in our DFT code, 2 runs (160 atoms): 407 to 504 s each on 60 vCPUs (Intel Xeon).", "r²SCAN+rVV10 single point of a slab in our DFT code, 3 runs (64 to 96 atoms): 184 to 402 s each on 16 vCPUs (AMD EPYC, Intel Xeon)."]}